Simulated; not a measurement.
{"material": "Pm-3m CsCl(100) on Pnma Ba₅P₄(010)", "family": "junctions of semiconductors and insulators", "design": {"substrate": "Ba5P4", "film": "CsCl", "fit": 1}, "method": "Our DFT code. r²SCAN+rVV10 with PAW at 480 eV and a dipole correction, on two stoichiometric slabs that meet at one interface, in vacuum. A metal's slab is about 12 Å thick, and another's about 18 to 22 Å, or less in the densest crystals. The learned potential PET-MAD, with D3, thins the strained film, relaxes each slab's far face, and searches the placings of a few stored endings. It moves a magnetic metal, and some other magnets, only as a whole, and those thin as a usual metal does. For up to three pairs of endings, DFT then relaxes up to 6 Å on each side of the interface, with the rest of the film rigid, and the same atoms of each slab alone. The values are those of the pair with the highest work of separation less the cost of its two cuts, which is the potential's less what the bare slabs gain in DFT. Band edges are the unstrained bulk crystals' in HSE06, plus spin–orbit shifts from r²SCAN in VASP where an element is as heavy as Cu (in a magnet, only with Se, Br, Te or I). They are lined up by the atoms' potentials in each slab's middle, and followed to the interface along any field there. Where a metal's carriers enter r²SCAN's own bands, they are read just behind the relaxed atoms. The crystals were relaxed once beforehand in VASP's r²SCAN+rVV10, and PET-MAD ranked their faces.", "check_against_measurements": {"summary": "The valence offsets were compared with published measurements on 103 pairs, whatever face was measured, and the conduction offsets on 40, many of them derived from measured gaps. They were 0.91 and 0.93 eV off (root mean square). Half of the valence offsets were within 0.38 eV, but 19 missed by over 1 eV, and the worst by 3.9 eV. Sorted afterwards, those with a face that is said to be made neutral by a partly filled plane, or with a warning of a field, did no better than predicting no change, and those with a gap of over 6 eV were about 1.2 eV off. The work and the dipole are unchecked. About a fifth of the library was added after this comparison: most of its magnets, ordered alloys and semimetals, every crystal of over 24 atoms, and those with Pr, Nd or a noble gas.", "properties": {"valence offset": {"bar": "missed, with a mean error in a change of 0.92 eV, against a bar of 0.35 and 1.76 for predicting no change", "least_change_taken_as_resolved": "0.95 eV"}, "conduction offset": {"bar": "missed, with a mean error in a change of 0.70 eV, against a bar of 0.35 and 1.42 for predicting no change", "least_change_taken_as_resolved": "0.95 eV"}}}, "no_result": "The band edges of bulk Ba₅P₄ couldn't be calculated, so no DFT was run on the interface. The electrons did not reach self-consistency.", "run_times": ["structure search with the learned potential PET-MAD and D3 (94 atoms): 151 s on 16 vCPUs (AMD EPYC).", "r²SCAN+rVV10 potentials and edges of a bulk crystal in our DFT code, 2 runs (2 to 36 atoms): 5 to 35 s each on 16 vCPUs (AMD EPYC, Intel Xeon).", "HSE06 band edges of a bulk crystal in our DFT code (36 atoms): 22 s on 60 vCPUs (AMD EPYC).", "HSE06 band edges of a bulk crystal in our DFT code (2 atoms): 5 s on 16 vCPUs (AMD EPYC)."]}